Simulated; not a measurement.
{"property": "local vibrational modes of a defect", "host": "wurtzite ZnO", "formula": "ZnO", "defect": "N on a site of O paired with a vacancy of O", "symbol": "N_O–v_O", "charge": "+1", "space_group_of_the_host": "P6_3mc", "series": ["Local modes of N on a site of O paired with another defect, in wurtzite ZnO", "Local modes of N_O–v_O in wurtzite ZnO, by charge", "Local modes of N_O–v_O(+1) across hosts"], "method": "Every value is calculated by DFT, and not measured, in the plane-wave PAW program VASP 6.6.1, and is in the meta-GGA r²SCAN unless it's under another method's name. The cell has 72 sites, on the lattice of r²SCAN in our DFT code, with one mean-value k-point, a cutoff of 500 eV and the PAW files N_GW_new, O_GW_new and Zn_GW. Its charge has a uniform background, and its forces no correction for that. Each run began with a rough one in PBEsol, from neutral atoms, whose mismatch in charge can set off a BRMIX warning there. The form and spin that it starts from were the lowest at this charge in HSE06, in a search of many sites, shapes and spins in our DFT code, on an earlier build, in which this charge is stable for some Fermi levels. That leaves out states whose carrier spreads into the host's bands. Such a search misses a lower form in about 4% of cases. r²SCAN relaxed that start, and moved the light atom (N#1) by ±0.02 Å along three axes. The other force constants began as the perfect supercell's in r²SCAN, with guessed springs for new bonds. Those that a local mode needs were then calculated, by further moves along it, until at least 95% of it lay along calculated moves. That analysis is by our own code. To compare methods, the screened hybrid HSE06 and the GGAs PBEsol and RPBE were each set to relax the defect in that cell, and to move it there along the highest of those modes, up to three (only the highest of a degenerate set), allowing for a small change in their shape. All keep that one lattice. Each method's own would change its values. There is no dispersion term, spin–orbit coupling, temperature or zero-point expansion of the lattice.", "lab_check": "For modes of heavier atoms, r²SCAN passed a check against 45 measured lines in semiconductors, with none in an oxide. It found no mode for one. Its harmonic values of the rest were 2.0% off on average and 9% at worst, and its changes between defects in one host were 8% off, with the right sign in 269 of the 270 that were over 3%. HSE06 was about 2% off, and PBEsol and RPBE 3 to 4% too low. Over both H and heavier atoms, 45 isotope shifts were 4.6% off. Most of the measured lines were read in abstracts, reviews and tables, and no mode in a gap of the host's bands was among them.", "known_error": "In 95 defects in oxides, nitrides and other crystals with wide gaps, a cell of about twice this size changed local modes by 0.5% on average and 2.6% at most, but for one that relaxed otherwise. A 2×2×2 k-mesh changed those of about 120 defects by 0.2% on average and 3% at most. Harder PAW files at 950 eV changed 115 defects' modes by 0.5% on average and 7% at most. Moving every atom changed three defects' by at most 0.2%. A mode near a band's edge can count as local in one cell and not in another, and one can be missed if it's weakly localised, above all in a gap, or if it lies mostly on a displaced neighbour. Under 1,000 cm⁻¹ HSE06's values, which come from its forces, are now and then rough. ", "definitions": "A local mode here lies outside the perfect crystal's phonon bands (over 1% above their top, or in a gap and 2.5% clear of them), and has at least 30% of its kinetic energy on the light atoms and their neighbours. The defect's other atoms may have modes of their own, which are given apart, and only where they were calculated and lie over 2% above the bands. The point group is that of the atoms within about 3 Å of the defect, to 0.05 Å. Modes that it makes degenerate are given as one, at their mean, since the cell's shape and its k-points can split them, and can lower the point group too. Wavenumbers are harmonic unless they're called anharmonic, and are for each element's commonest isotope. Whether a mode shows in infrared absorption or Raman scattering isn't calculated. A light atom's force constants and own wavenumbers are with every other atom held, along its three principal axes, and aren't lines of a spectrum. Its quartiles are those of the wavenumbers among which its kinetic energy along that axis is shared once all atoms move. Inside the host's bands these are rough, since they rest mostly on the perfect crystal's force constants, and are no sharp lines. A small v is a vacancy.", "structure_in_r²SCAN": {"shape": "One N lies on a 4-fold site of O, with 4 Zn at 1.87 to 1.93 Å. A 4-fold site of O is empty, 3.20 Å from the N.", "point_group": "Cs", "atoms_Å": {"N#1": "0.000 0.000 0.000", "Zn#2": "0.317 -0.195 -1.828", "Zn#3": "-1.554 0.907 0.620", "Zn#4": "0.025 -1.837 0.600", "Zn#5": "1.598 0.916 0.583"}, "largest_force_left_eV/Å": 0.009}, "electrons_in_r²SCAN": {"net_spin_μB": 0, "least_gap_within_one_spin_at_the_k_point_eV": 1.65, "energies_of_other_net_spins_above_it_unrelaxed_eV": {"2 μB": 1.75}}, "top_of_the_host's_phonon_bands_in_r²SCAN": "584 cm⁻¹, from the force constants of a perfect cell of 140 sites. Those lack the long-range field of the longest longitudinal optical waves, which may lie higher, or in a gap. Without that field a gap among the optical bands can also close, and a mode in it then isn't listed.", "local_modes": [{"r²SCAN_wavenumber_cm⁻¹": 705, "degeneracy": 1, "lies": "21% above the host's phonon bands", "shares_of_its_kinetic_energy": {"N#1": 0.88, "Zn#2": 0.05, "Zn#3": 0.03}, "moves_for_a_longest_of_1": {"N#1": "0.58 -0.35 -0.73", "Zn#2": "-0.02 0.01 0.11", "Zn#3": "-0.07 0.04 0.03"}, "changes_of_bonds_with_those_moves": {"N#1–Zn#2": -0.96, "N#1–Zn#3": 0.97, "N#1–Zn#4": -0.13}, "direction_of_N#1's_move": "43° from the c axis", "isotopes_in_r²SCAN": [{"change": "¹⁵N in place of ¹⁴N at N#1", "wavenumber_cm⁻¹": 685, "shift_cm⁻¹": -20.8}], "by_method_cm⁻¹": {"r²SCAN": 705, "HSE06": 717, "PBEsol": 688, "RPBE": 698}, "methods'_range_as_%_of_their_mean": 4.1}, {"r²SCAN_wavenumber_cm⁻¹": 609, "degeneracy": 1, "lies": "4% above the host's phonon bands, but so near them that the longest longitudinal optical waves, which the cell lacks, may reach it", "shares_of_its_kinetic_energy": {"N#1": 0.76, "Zn#5": 0.04, "Zn#4": 0.03}, "moves_for_a_longest_of_1": {"N#1": "-0.53 -0.85 -0.01", "Zn#4": "0.00 0.09 -0.03", "Zn#5": "0.08 0.05 0.03"}, "changes_of_bonds_with_those_moves": {"N#1–Zn#5": 0.95, "N#1–Zn#4": -0.89}, "direction_of_N#1's_move": "89° from the c axis", "isotopes_in_r²SCAN": [{"change": "¹⁵N in place of ¹⁴N at N#1", "wavenumber_cm⁻¹": 594, "shift_cm⁻¹": -15.2}], "by_method_cm⁻¹": {"r²SCAN": 609, "HSE06": 621, "PBEsol": 597, "RPBE": 600}, "methods'_range_as_%_of_their_mean": 4.0}, {"r²SCAN_wavenumber_cm⁻¹": 279, "degeneracy": 1, "lies": "in the gap between the host's phonon bands, from 269 to 379 cm⁻¹", "motion": "It's mostly a motion of other atoms, with under a tenth of its kinetic energy on N#1.", "shares_of_its_kinetic_energy": {"Zn#3": 0.17, "Zn#5": 0.17, "Zn#4": 0.15, "Zn#2": 0.14}, "moves_for_a_longest_of_1": {"N#1": "0.02 0.04 -0.21", "Zn#2": "0.22 -0.11 -0.88", "Zn#3": "-0.87 0.40 0.30", "Zn#4": "-0.11 -0.89 0.32", "Zn#5": "0.78 0.53 0.32"}, "changes_of_bonds_with_those_moves": {"N#1–Zn#2": 0.71, "N#1–Zn#3": 1.06, "N#1–Zn#5": 1.02, "N#1–Zn#4": 1.04}, "by_method_cm⁻¹": {"r²SCAN": 279, "HSE06": 284, "PBEsol": 272, "RPBE": 276}, "methods'_range_as_%_of_their_mean": 4.3}], "modes_above_the_bands_on_the_defect's_other_atoms": [{"r²SCAN_wavenumber_cm⁻¹": 601, "atom_with_the_largest_share": "O (30%), 5.6 Å from the nearest light atom, with Zn at 1.89 Å, Zn at 1.97 Å, Zn at 1.98 Å and Zn at 2.01 Å"}], "light_atoms_in_r²SCAN": [{"atom": "N#1", "neighbours_Å": {"Zn#2": 1.866, "Zn#3": 1.903, "Zn#5": 1.932, "Zn#4": 1.932}, "principal_axes": [{"axis": "-0.59 0.36 0.72", "force_constant_eV/Å²": 22.9, "own_wavenumber_cm⁻¹": 666, "quartiles_cm⁻¹": [710, 710, 710]}, {"axis": "-0.52 -0.85 0.00", "force_constant_eV/Å²": 16.4, "own_wavenumber_cm⁻¹": 565, "quartiles_cm⁻¹": [610, 610, 610]}, {"axis": "0.61 -0.37 0.70", "force_constant_eV/Å²": 15.0, "own_wavenumber_cm⁻¹": 539, "quartiles_cm⁻¹": [550, 590, 590]}]}], "bonds_by_method_Å": {"mean from N#1 to Zn#2, Zn#3, Zn#5 and Zn#4": {"r²SCAN": 1.908, "HSE06": 1.908, "PBEsol": 1.903, "RPBE": 1.907}}, "host_crystal": {"primitive_cell_Å": ["3.2354 0.0000 0.0000", "-1.6177 2.8020 0.0000", "0.0000 0.0000 5.2115"], "supercell_matrices": {"72 sites": [[-1, -3, -1], [1, 3, -1], [3, 0, -1]]}}, "run_times": ["r²SCAN relaxation, force constants and local modes, in VASP, in the small cell (71 atoms): 10,811 s on 16 vCPUs (Intel Xeon).", "HSE06 relaxation and displacements, in VASP, in the small cell (71 atoms): 2,787 s on 32 vCPUs (AMD EPYC).", "PBEsol relaxation and displacements, in VASP, in the small cell (71 atoms): 1,129 s on 16 vCPUs (AMD EPYC).", "RPBE relaxation and displacements, in VASP, in the small cell (71 atoms): 627 s on 16 vCPUs (AMD EPYC).", "r²SCAN single point at another spin, in VASP, in the small cell (71 atoms): 282 s on 16 vCPUs (AMD EPYC)."]}